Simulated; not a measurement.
{"formula": "Fr3OAt", "space_group": "P6_3/mmc", "property": "relaxed structure and formation energy", "method": {"name": "r²SCAN+rVV10", "program": "our DFT code", "known_error": "On compounds with a large volume per atom in our tests, it missed measured formation enthalpies by 0.06 eV per atom and volumes by 1.7% on average."}, "notes": ["A learned potential took the relaxation's first steps, and DFT finished it. No distortion of lower symmetry was looked for, except any that an order of spins or orbitals brings, so the crystal may be unstable against one.", "The values with spin–orbit coupling rest on a further run, with no atom moved. All the others leave it out. In our tests on six compounds, our DFT code and VASP differed by 0.01 eV per atom on average in the coupling's effect on the formation energy.", "The hull is built from a list of measured and predicted phases of these elements, in the same method. Most of those were relaxed by a learned potential and then loosely by DFT, which in a few left the potential's cell as it was.", "Nearly all the compounds of At and Fr from which the hull is built are copies of like elements' compounds, so a missing competing phase is likelier than usual.", "Spin–orbit coupling, left out unless a result names it, is strong in At. In our r²SCAN tests it raised four astatides' formation energies by 0.2 eV per At atom, lowered KAtF₄'s by as much, and narrowed the astatides' gaps by up to 0.9 eV.", "Astatine and francium have no stable isotopes, so this crystal is radioactive.", "The gap in r²SCAN+rVV10 is typically 20 to 30% too narrow, by our tests."], "caution": "Some of these results are doubtful; see the notes after them.", "values": {"formation_energy_eV_per_atom": -1.367, "energy_above_hull_meV_per_atom": 0, "band_gap_eV": 1.47, "gap_is_direct": true, "least_direct_gap_eV": 1.47, "density_g_per_cm3": 6.99, "volume_Å3_per_atom": 42.54, "magnetic_order": "none", "formation_energy_with_spin_orbit_eV_per_atom": -1.338, "band_gap_with_spin_orbit_eV": 1.39, "least_direct_gap_with_spin_orbit_eV": 1.45, "dimensions_of_bonding": 3, "is_polar": false, "nearest_neighbours_Å": {"Fr–O": 2.88, "Fr–At": 4.13}, "neighbours": {"Fr": "2 O at 2.88 Å (77° apart), 8 Fr (2 at 3.89, 4 at 4.24 and 2 at 4.37 Å) and 4 At (2 at 4.13 and 2 at 4.40 Å) [FrO₂At₄ octahedron, uneven bonds, angles 77 to 110°]", "O": "6 Fr at 2.88 Å", "At": "12 Fr (6 at 4.13 and 6 at 4.40 Å)"}, "lowest_mixture_of_other_formulas": [{"formula": "Fr2O", "space_group": "R-3m", "share_of_atoms": 0.6, "formation_energy_eV_per_atom": -1.147, "structure_is_by_analogy": true}, {"formula": "FrAt", "space_group": "Pm-3m", "share_of_atoms": 0.4, "formation_energy_eV_per_atom": -1.557, "structure_is_by_analogy": true}], "energy_above_that_mixture_meV_per_atom": -56}, "structure": {"cell": {"a": 8.259, "c": 7.202}, "sites": [["Fr", "6h", 0.8431, 0.6862, 0.25], ["O", "2a", 0, 0, 0], ["At", "2c", "1/3", "2/3", 0.25]], "relaxed_in": "r²SCAN+rVV10", "before_relaxation": {"source": "a guess, made by putting other elements into another crystal's structure, with its cell estimated from like compounds, by learned potentials and a fit to DFT's volumes", "space_group": "P6_3/mmc", "cell": {"a": 8.446, "c": 7.397}, "sites": [["Fr", "6h", 0.8466, 0.6932, 0.25], ["O", "2a", 0, 0, 0], ["At", "2c", "1/3", "2/3", 0.25]]}}, "notes_on_the_results": {"notes": ["The formation energy is relative to bcc Fr (a calculated form, as the solid has never been made), O₂ molecules and solid At₂ (a calculated form, as the solid has never been made).", "Another structure of this formula, one built by analogy with a form of Cs₃OCl, in space group Pnma, lies 63 meV per atom above the crystal.", "Not all of this formula's structures in our list were calculated, and another may lie nearer to the crystal in energy than the one that is 63 meV per atom higher.", "The relaxed crystal is itself among the listed phases, one built by analogy with a form of Cs₃OI.", "No moments survive from a start with parallel spins.", "The band gap is direct, at Γ."]}, "run_times": {"relaxation_and_ground_state": ["The learned potential PET-MAD, first guess at the structure, which DFT may not use (10 atoms): 10 s on 4 vCPUs (AMD EPYC).", "Our DFT code, r²SCAN+rVV10 single point, 2 runs (10 atoms): 40 s (3×3×3 k-mesh) and 54 s (36 k-points, spin-polarised) on 4 vCPUs (Intel Xeon).", "Our DFT code, r²SCAN+rVV10 relaxation (10 atoms, 36 k-points, 16 steps): 9.7 min on 4 vCPUs (Intel Xeon).", "Our DFT code, r²SCAN+rVV10 relaxation (10 atoms, 5×5×5 k-mesh, 2 steps): 19 s on 16 vCPUs (Intel Xeon).", "Our DFT code, r²SCAN+rVV10 single point with band energies (10 atoms, 36 k-points, bands at 40 k-points): 22 s on 16 vCPUs (Intel Xeon).", "Our DFT code, r²SCAN+rVV10 single point with band energies (10 atoms, 36 k-points, bands at 4 k-points): 45 s on 4 vCPUs (Intel Xeon).", "Our DFT code, r²SCAN+rVV10+SOC single point with band energies (10 atoms, 3×3×3 k-mesh, bands at 8 k-points): 89 s on 16 vCPUs (Intel Xeon).", "Together these used 83 vCPU-minutes."]}}